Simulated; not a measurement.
{"series": "The (001) films of NiSi (MnP type) with both faces ending in Si that, as cut, lies 0.59 Å above the next layer, of Ni, with F on the upper face", "what_changes": "the thickness", "about": "These values are gathered from the members' own records, and the series may have further members that aren't given here. A pair of members is compared in the methods that have both. The methods disagree on it if two put it in opposite orders, each by more than any stated margin, and it's otherwise too close to tell if one is within that margin. Signs are counted likewise. A percentage is null where the mean size is within the margin. Agreement between methods doesn't show that they're right.", "quantities": [{"quantity": "the ballistic conductance per area along [010], in 1/(fΩ m²)", "methods_and_checks": ["Plane-wave DFT in VASP, for perfect, free-standing cuts through the crystal, relaxed in r²SCAN, and scaled to each other method's lattice. The cover has one atom in each repeat of the bare film, or 5.9 per nm². It's perfectly ordered, so it changes the bands but scatters nothing. Its atoms lie 3.3 Å apart, in rows that are 5.1 Å apart and run at 0° to [010] and 90° to [100]. Sizes are nominal. The ballistic conductance counts the open channels at 300 K, and isn't a resistivity. It hasn't been checked against measurements."], "members": [{"member": "0.84 nm, of Ni6FSi6", "note": "Of the bare film. It has moments in r²SCAN, unlike the bulk in these runs. r²SCAN tends to overestimate a metal's moments, so they may be too large or spurious. Of the bare film. Only r²SCAN's values are of a state with spin, as the other methods' final runs have none, which is part of their spread. Of the bare film. Of the bare film. In r²SCAN two starts ended in different states of the spins. ", "r²SCAN": 0.561, "PBEsol": 0.596, "RPBE": 0.585}, {"member": "1.11 nm, of Ni8FSi8", "r²SCAN": 0.576, "PBEsol": 0.585, "RPBE": 0.571}], "agreement": {"margin": 0.02, "all methods": {"on_each_member's_sign": {"agree": 2, "disagree": 0}, "on_each_pair's_order": {"agree": 0, "disagree": 0, "too_close_to_tell": 1}}, "PBEsol against r²SCAN": {"on_each_member's_sign": {"agree": 2, "disagree": 0}, "on_each_pair's_order": {"agree": 0, "disagree": 0, "too_close_to_tell": 1}, "mean_difference": 0.022, "mean_absolute_difference_as_percent_of_the_mean_size": 3.9, "mean_absolute_difference_in_changes_between_members_as_percent_of_their_mean_size": null}, "RPBE against r²SCAN": {"on_each_member's_sign": {"agree": 2, "disagree": 0}, "on_each_pair's_order": {"agree": 0, "disagree": 0, "too_close_to_tell": 1}, "mean_difference": 0.0095, "mean_absolute_difference_as_percent_of_the_mean_size": 2.6, "mean_absolute_difference_in_changes_between_members_as_percent_of_their_mean_size": null}}}, {"quantity": "the ballistic conductance per area along [100], in 1/(fΩ m²)", "methods_and_checks": ["Plane-wave DFT in VASP, for perfect, free-standing cuts through the crystal, relaxed in r²SCAN, and scaled to each other method's lattice. The cover has one atom in each repeat of the bare film, or 5.9 per nm². It's perfectly ordered, so it changes the bands but scatters nothing. Its atoms lie 3.3 Å apart, in rows that are 5.1 Å apart and run at 0° to [010] and 90° to [100]. Sizes are nominal. The ballistic conductance counts the open channels at 300 K, and isn't a resistivity. It hasn't been checked against measurements."], "members": [{"member": "0.84 nm, of Ni6FSi6", "note": "Of the bare film. It has moments in r²SCAN, unlike the bulk in these runs. r²SCAN tends to overestimate a metal's moments, so they may be too large or spurious. Of the bare film. Only r²SCAN's values are of a state with spin, as the other methods' final runs have none, which is part of their spread. Of the bare film. Of the bare film. In r²SCAN two starts ended in different states of the spins. ", "r²SCAN": 0.414, "PBEsol": 0.418, "RPBE": 0.404}, {"member": "1.11 nm, of Ni8FSi8", "r²SCAN": 0.47, "PBEsol": 0.473, "RPBE": 0.449}], "agreement": {"margin": 0.02, "all methods": {"on_each_member's_sign": {"agree": 2, "disagree": 0}, "on_each_pair's_order": {"agree": 1, "disagree": 0}}, "PBEsol against r²SCAN": {"on_each_member's_sign": {"agree": 2, "disagree": 0}, "on_each_pair's_order": {"agree": 1, "disagree": 0}, "mean_difference": 0.0035, "mean_absolute_difference_as_percent_of_the_mean_size": 0.8, "mean_absolute_difference_in_changes_between_members_as_percent_of_their_mean_size": 1.8}, "RPBE against r²SCAN": {"on_each_member's_sign": {"agree": 2, "disagree": 0}, "on_each_pair's_order": {"agree": 1, "disagree": 0}, "mean_difference": -0.0155, "mean_absolute_difference_as_percent_of_the_mean_size": 3.5, "mean_absolute_difference_in_changes_between_members_as_percent_of_their_mean_size": 19.6}}}, {"quantity": "the adsorption energy over half a molecule, in eV", "methods_and_checks": ["Plane-wave DFT in VASP, for perfect, free-standing cuts through the crystal, relaxed in r²SCAN, and scaled to each other method's lattice. The cover has one atom in each repeat of the bare film, or 5.9 per nm². It's perfectly ordered, so it changes the bands but scatters nothing. Its atoms lie 3.3 Å apart, in rows that are 5.1 Å apart and run at 0° to [010] and 90° to [100]. Sizes are nominal. The ballistic conductance counts the open channels at 300 K, and isn't a resistivity. It hasn't been checked against measurements."], "members": [{"member": "0.84 nm, of Ni6FSi6", "note": "Of the bare film. It has moments in r²SCAN, unlike the bulk in these runs. r²SCAN tends to overestimate a metal's moments, so they may be too large or spurious. Of the bare film. Only r²SCAN's values are of a state with spin, as the other methods' final runs have none, which is part of their spread. Of the bare film. Of the bare film. In r²SCAN two starts ended in different states of the spins. ", "r²SCAN": -4.65, "PBEsol": -4.43, "RPBE": -4.24}, {"member": "1.11 nm, of Ni8FSi8", "r²SCAN": -4.66, "PBEsol": -4.42, "RPBE": -4.24}], "agreement": {"margin": 0.03, "all methods": {"on_each_member's_sign": {"agree": 2, "disagree": 0}, "on_each_pair's_order": {"agree": 0, "disagree": 0, "too_close_to_tell": 1}}, "PBEsol against r²SCAN": {"on_each_member's_sign": {"agree": 2, "disagree": 0}, "on_each_pair's_order": {"agree": 0, "disagree": 0, "too_close_to_tell": 1}, "mean_difference": 0.23, "mean_absolute_difference_as_percent_of_the_mean_size": 4.9, "mean_absolute_difference_in_changes_between_members_as_percent_of_their_mean_size": null}, "RPBE against r²SCAN": {"on_each_member's_sign": {"agree": 2, "disagree": 0}, "on_each_pair's_order": {"agree": 0, "disagree": 0, "too_close_to_tell": 1}, "mean_difference": 0.415, "mean_absolute_difference_as_percent_of_the_mean_size": 8.9, "mean_absolute_difference_in_changes_between_members_as_percent_of_their_mean_size": null}}}]}